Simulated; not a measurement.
{"property": "segregation of a dopant, solute or vacancy to a planar fault", "host": "Cu", "host_structure": "fcc", "fault": "top of the slip by 1/2[1 -1 0] on (1 1 0)", "guest": "Zn on a site of Cu", "series": ["Guests on sites of Cu at the top of the slip by 1/2[1 -1 0] on (1 1 0) in fcc Cu"], "definition": "A segregation energy is that of the cell with the guest at a site, less that with it at the reference, 10.8 Å from the fault's middle. A negative one means that the fault binds the guest. The crystal has slipped by 0.50 of the vector, where its energy is highest, so a negative one lowers the barrier to slip.", "method": "r²SCAN, with plane waves and PAW, in a fixed periodic cell of 136 sites, in which the faults lie 22 Å apart and the guest 8.8 Å from its images. The learned potential PET-MAD, which knows no charge, relaxed 15 starts, with the guest or its neighbours pushed off each site. r²SCAN relaxed every atom, from each ideal site, keeping each start's symmetry, with each atomic plane's centre held sideways. The plane waves faded out smoothly about a cutoff of 450 eV, with Gaussian smearing of 0.2 eV, and energies are taken to zero width. It was relaxed on 4×4×1 k-points, and its energy is on 7×7×2. The DFT code's search for lower electronic states ran on each final structure, on the coarser mesh, and included magnetic ones. PBEsol and RPBE repeated the main sites as single points on r²SCAN's structures, at 360 and 360 eV. The structures were scaled by 0.997 for PBEsol and 1.027 for RPBE, which brings the pure host to that functional's own volume. There is no spin–orbit coupling, and no vibration or temperature. Neighbours are listed out to 3.08 Å, or to 1.22 times the nearest one's distance if that is more.", "known_errors": "These segregation energies haven't been checked against measurements. Wider or longer cells, or denser k-meshes, moved the energies of ten substitutional solutes in nonmagnetic elemental metals by 0.005 eV (5%) on average, and at most by 0.02. Larger cells weren't tried in compounds. A search with three times the starts and no symmetry changed one of 13 cases drawn at random, none of them an interstitial, by over 0.01 eV. That was Ni in TiN, by 0.06, which can leave its site in several directions. A metal's expansion is an estimate, corrected by the finer mesh's stress and a guessed stiffness, and can differ by 0.05 Å from its relaxed structure's.", "segregation_energy_on_the_site_nearest_the_fault's_middle_eV": {"r2SCAN": -0.05, "PBEsol": -0.062, "RPBE": -0.05}, "agreement": "The methods agree on the sign. They span 0.012, or 22% of their mean size.", "sites": [{"height_ang": -0.75, "segregation_energy_eV": {"r2SCAN": -0.05, "PBEsol": -0.062, "RPBE": -0.05}, "r2SCAN": {"without_the_guest": {"neighbours_ang": "2 Cu at 2.328, 1 Cu at 2.465, 4 Cu at 2.476, 2 Cu at 2.528, 2 Cu at 2.932", "bader_charge_e": -0.02}, "neighbours_ang": "2 Cu at 2.345, 5 Cu at 2.492, 2 Cu at 2.559, 2 Cu at 2.936", "move_off_the_site_ang": 0.01, "bader_charge_e": 0.22, "segregation_on_the_coarser_mesh_eV": -0.052}}, {"height_ang": -1.9, "segregation_energy_eV": {"r2SCAN": -0.041, "PBEsol": -0.044, "RPBE": -0.036}, "r2SCAN": {"without_the_guest": {"neighbours_ang": "4 Cu at 2.476, 2 Cu at 2.528, 4 Cu at 2.551, 1 Cu at 2.557, 2 Cu at 2.932", "bader_charge_e": 0.01}, "neighbours_ang": "4 Cu at 2.490, 2 Cu at 2.542, 4 Cu at 2.572, 1 Cu at 2.588, 2 Cu at 2.928", "move_off_the_site_ang": 0.02, "bader_charge_e": 0.26, "segregation_on_the_coarser_mesh_eV": -0.043}}, {"height_ang": -3.21, "segregation_energy_eV": {"r2SCAN": -0.009}, "r2SCAN": {"without_the_guest": {"neighbours_ang": "1 Cu at 2.465, 1 Cu at 2.514, 4 Cu at 2.520, 2 Cu at 2.528, 4 Cu at 2.551", "bader_charge_e": 0.0}, "neighbours_ang": "1 Cu at 2.484, 5 Cu at 2.535, 2 Cu at 2.543, 4 Cu at 2.565", "move_off_the_site_ang": 0.0, "bader_charge_e": 0.25, "segregation_on_the_coarser_mesh_eV": -0.012}}, {"height_ang": -9.52, "segregation_energy_eV": {"r2SCAN": -0.006}, "r2SCAN": {"without_the_guest": {"neighbours_ang": "12 Cu at 2.529", "bader_charge_e": 0.0}, "neighbours_ang": "11 Cu at 2.543, 1 Cu at 2.548", "move_off_the_site_ang": 0.0, "bader_charge_e": 0.24, "segregation_on_the_coarser_mesh_eV": -0.007}}, {"height_ang": 10.78, "role": "the reference", "stands_at_eV": 0.0, "r2SCAN": {"without_the_guest": {"neighbours_ang": "12 Cu at 2.529", "bader_charge_e": 0.0}, "neighbours_ang": "12 Cu at 2.543", "move_off_the_site_ang": 0.0, "bader_charge_e": 0.24}}], "relaxation_volume_at_the_reference_from_the_cell's_pressure_r2SCAN_ang3": 1.8, "clean_fault_r2SCAN": {"energy_mJ_per_m2": 772, "expansion_along_the_normal_ang": 0.07, "volume_for_each_site_ang3": 11.47}, "perfect_crystal_r2SCAN": {"space_group": "Fm-3m (225)", "unstrained_cell_to_which_the_indices_refer": {"a_ang": 3.576, "b_ang": 3.576, "c_ang": 3.576, "alpha": 90.0, "beta": 90.0, "gamma": 90.0}, "bulk_modulus_at_fixed_shape_and_sites_GPa": 162}, "structures_r2SCAN": {"about": "The atoms are those nearest the guest, in Å from it, with z along the fault's normal.", "cell_ang": [[5.057, -7.151, 0.0], [5.057, 7.151, 0.0], [0.0, -1.788, 21.56]], "at_a_height_of_-0.75_ang": ["Zn 0.000 0.000 0.000", "Cu 0.000 1.800 1.503", "Cu 0.000 -1.800 1.503", "Cu 1.273 1.791 -1.174", "Cu -1.273 1.791 -1.174", "Cu 0.000 -0.001 -2.492", "Cu -1.272 -1.793 -1.174", "Cu 1.272 -1.793 -1.174", "Cu 2.559 -0.001 -0.012", "Cu -2.559 -0.001 -0.012", "Cu 1.265 -0.001 2.650", "Cu -1.265 -0.001 2.650", "Cu 2.527 1.788 1.484", "Cu -2.527 1.788 1.484", "Cu -2.527 -1.790 1.484", "Cu 2.527 -1.790 1.484", "Cu 2.531 -0.001 -2.479", "Cu -2.531 -0.001 -2.479", "Cu 0.000 3.571 -0.012", "Cu 0.000 -3.573 -0.010", "Cu 1.264 1.787 -3.728", "Cu -1.264 1.787 -3.728", "Cu -1.265 -1.789 -3.727", "Cu 1.265 -1.789 -3.727", "Cu 0.000 1.790 3.960", "Cu 0.000 -1.791 3.960", "Cu 0.000 3.571 -2.482", "Cu 0.000 -3.573 -2.481", "Cu 3.797 1.793 -1.172", "Cu -3.797 1.793 -1.172"], "at_the_reference": ["Zn 0.000 0.000 0.000", "Cu 2.542 0.000 0.000", "Cu -2.542 0.000 0.000", "Cu 1.271 -1.797 1.273", "Cu 1.271 -1.798 -1.273", "Cu 1.271 1.798 1.273", "Cu 1.271 1.797 -1.273", "Cu -1.271 -1.797 1.273", "Cu -1.271 -1.798 -1.273", "Cu -1.271 1.798 1.273", "Cu -1.271 1.797 -1.273", "Cu 0.000 0.000 -2.545", "Cu 0.000 0.000 2.545", "Cu 0.000 3.575 0.000", "Cu 0.000 -3.575 0.000", "Cu 2.530 0.000 -2.533", "Cu 2.530 0.000 2.533", "Cu -2.530 0.000 -2.533", "Cu -2.530 0.000 2.533", "Cu -2.528 -3.576 0.000", "Cu -2.528 3.576 0.000", "Cu 3.794 -1.790 1.266", "Cu 3.794 1.790 -1.266", "Cu -3.794 -1.790 1.266", "Cu -3.794 1.790 -1.266", "Cu 0.000 -3.576 2.534", "Cu 0.000 3.576 -2.534", "Cu 0.000 3.577 2.533", "Cu 0.000 -3.577 -2.533", "Cu 1.264 -1.789 3.801"]}, "run_times": ["r²SCAN relaxation of the perfect crystal, in the DFT code (1 atoms): 12 s on 8 vCPUs (AMD EPYC).", "r²SCAN single points of the perfect crystal, in the DFT code (17 atoms): 338 s on 8 vCPUs (AMD EPYC).", "r²SCAN relaxations and single points along a slip, in the DFT code (17 atoms): 1,095 s on 16 vCPUs (AMD EPYC).", "a search of a guest's sites and forms on the learned potential PET-MAD (136 atoms): 39 s on 16 vCPUs (Intel Xeon).", "r²SCAN runs of the wide cell without a guest, in the DFT code, 2 runs (136 atoms): 367 to 1,100 s each on 16 vCPUs (Intel Xeon, Intel Xeon Platinum 8259CL).", "r²SCAN relaxation and single point of a guest at one site, in the DFT code, 5 runs (136 atoms): 1,843 to 3,167 s each on 16 vCPUs (AMD EPYC 9755, Intel Xeon, Intel Xeon 6975P-C).", "PBEsol search for the perfect crystal's volume, in the DFT code (1 atoms): 4 s on 8 vCPUs (AMD EPYC).", "PBEsol single points on r²SCAN's structures, in the DFT code, 3 runs (136 atoms): 525 to 1,145 s each on 16 vCPUs (AMD EPYC, AMD EPYC 9755, Intel Xeon).", "RPBE search for the perfect crystal's volume, in the DFT code (1 atoms): 6 s on 8 vCPUs (AMD EPYC).", "RPBE single points on r²SCAN's structures, in the DFT code, 3 runs (136 atoms): 446 to 1,250 s each on 16 vCPUs (AMD EPYC 9755, Intel Xeon, Intel Xeon 6975P-C)."]}